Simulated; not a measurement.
{"material": "amorphous Si₇₉Sc₁₁Ti₁₀ oxide", "family": "silicate, aluminate and oxynitride glasses", "design": {"Al": 0, "Mg": 0, "Sr": 0, "La": 0, "Y": 0, "Sc": 11, "Ta": 0, "Ti": 10, "nitrogen": 0}, "nominal_atomic_percent": {"Si": 26.82, "Sc": 3.73, "Ti": 3.4, "O": 66.04}, "method": "One small cell of this glass, which a learned potential quenched from the melt. r²SCAN in the DFT code relaxed the atoms without spin, in a cell whose volume the potential had set, and HSE06 was run on the result. A gap lies between a cell's highest filled and lowest empty levels at Γ, so tail and defect states count. The formation energy is from the elements' crystals and O₂ and N₂ molecules, with no correction. The quench is many orders of magnitude faster than any real melt's, and the glass has no hydrogen or pores, so a deposited film may be denser or lighter. This composition may crystallise or unmix when it is really melted.", "check_against_measurements": "None of these values has been checked against measurements.", "atoms_in_the_cell": {"O": 53, "Sc": 2, "Si": 22, "Ti": 3}, "shows_crystalline_order": false, "formation_energy_ev_per_atom": -2.993, "r2scan_gap_ev": 3.336, "hse06_gap_ev": 4.656, "relaxation": {"converged": true, "steps": 11, "energy_change_ev": -0.133, "largest_force_left_ev_per_angstrom": 0.03}, "structure_from_the_learned_potential": {"cubic_cell_side_angstrom": 10.683, "positions_angstrom": {"O": [[6.888, 5.391, 0.385], [5.657, 7.128, 5.551], [7.905, 4.992, 4.941], [3.577, 9.711, 4.525], [6.558, 2.974, 6.145], [9.796, 5.181, 6.711], [3.159, 10.207, 7.055], [10.258, 0.274, 8.547], [10.672, 2.269, 10.132], [8.545, 9.468, 1.457], [4.434, 6.555, 0.495], [0.953, 3.748, 1.394], [6.261, 8.795, 7.588], [7.566, 0.41, 10.333], [5.372, 4.668, 4.534], [3.535, 3.25, 1.024], [0.653, 8.787, 3.655], [1.154, 7.412, 5.9], [2.485, 3.11, 3.371], [7.337, 2.872, 3.661], [2.804, 1.408, 5.255], [9.648, 6.912, 4.666], [5.296, 0.645, 5.87], [4.954, 6.769, 3.008], [9.339, 2.871, 7.976], [6.475, 1.299, 8.137], [3.082, 2.836, 9.116], [7.344, 9.075, 5.205], [9.026, 0.069, 3.832], [4.922, 4.361, 9.767], [7.975, 6.997, 6.7], [4.279, 8.942, 9.343], [0.289, 2.182, 4.53], [9.185, 8.979, 9.657], [2.26, 4.921, 6.705], [2.971, 8.204, 2.043], [1.144, 8.871, 8.876], [8.625, 5.118, 9.135], [5.188, 1.745, 10.351], [9.18, 4.076, 0.834], [8.012, 0.766, 6.046], [0.525, 4.616, 8.799], [6.679, 8.682, 10.301], [3.163, 7.28, 7.436], [9.873, 1.776, 1.922], [7.4, 2.975, 10.019], [5.741, 6.68, 8.988], [0.442, 10.142, 0.369], [1.058, 2.2, 7.593], [3.305, 6.364, 4.9], [9.895, 9.314, 5.804], [2.726, 5.514, 2.17], [1.719, 0.501, 3.001]], "Sc": [[10.162, 10.34, 2.08], [9.137, 2.072, 3.812]], "Si": [[10.48, 1.847, 8.56], [6.568, 1.406, 6.546], [3.75, 0.178, 5.703], [10.632, 9.73, 9.576], [5.746, 8.303, 9.056], [4.863, 6.205, 4.516], [9.718, 4.467, 8.145], [2.433, 3.929, 1.99], [2.438, 6.462, 6.247], [1.776, 1.827, 4.068], [10.348, 2.94, 0.874], [8.826, 6.01, 5.747], [8.006, 4.39, 10.456], [0.004, 8.109, 5.02], [6.756, 3.854, 4.781], [6.678, 1.584, 9.709], [8.569, 10.116, 5.252], [4.184, 3.015, 10.261], [3.746, 6.758, 1.925], [6.779, 7.997, 6.28], [7.993, 9.538, 10.647], [5.502, 5.758, 10.28]], "Ti": [[2.848, 8.871, 8.236], [2.363, 9.444, 3.224], [1.913, 3.715, 8.025]]}}, "structure_relaxed_by_dft": {"cubic_cell_side_angstrom": 10.683, "positions_angstrom": {"O": [[6.924, 5.393, 0.408], [5.663, 7.113, 5.548], [7.855, 5.025, 5.038], [3.524, 9.67, 4.615], [6.523, 2.967, 6.158], [9.8, 5.236, 6.747], [3.146, 10.264, 7.124], [10.293, 0.283, 8.451], [10.653, 2.225, 10.086], [8.545, 9.415, 1.404], [4.443, 6.515, 0.505], [1.04, 3.652, 1.315], [6.173, 8.791, 7.584], [7.581, 0.422, 10.346], [5.351, 4.647, 4.547], [3.667, 3.3, 1.102], [0.64, 8.786, 3.653], [1.147, 7.449, 5.9], [2.496, 3.117, 3.391], [7.387, 2.906, 3.699], [2.819, 1.418, 5.269], [9.629, 6.916, 4.679], [5.289, 0.625, 5.889], [4.972, 6.722, 3.002], [9.346, 2.886, 7.944], [6.51, 1.288, 8.14], [3.0, 2.924, 9.252], [7.296, 9.099, 5.201], [8.992, 0.049, 3.794], [4.992, 4.342, 9.753], [7.975, 7.07, 6.731], [4.22, 8.892, 9.383], [0.301, 2.135, 4.494], [9.136, 9.014, 9.558], [2.233, 4.968, 6.717], [3.001, 8.191, 2.064], [1.122, 8.856, 8.861], [8.638, 5.114, 9.162], [5.177, 1.739, 10.317], [9.234, 4.048, 0.84], [7.999, 0.771, 6.017], [0.527, 4.581, 8.821], [6.644, 8.706, 10.286], [3.186, 7.322, 7.399], [9.906, 1.732, 1.881], [7.423, 2.972, 10.039], [5.748, 6.672, 8.998], [0.353, 10.163, 0.31], [1.076, 2.252, 7.561], [3.295, 6.386, 4.881], [9.856, 9.317, 5.779], [2.707, 5.513, 2.182], [1.826, 0.475, 3.005]], "Sc": [[10.137, 10.279, 2.031], [9.16, 2.048, 3.745]], "Si": [[10.488, 1.859, 8.513], [6.567, 1.402, 6.549], [3.737, 0.183, 5.754], [10.597, 9.736, 9.503], [5.695, 8.29, 9.062], [4.86, 6.189, 4.517], [9.719, 4.477, 8.159], [2.473, 3.916, 1.996], [2.429, 6.491, 6.235], [1.803, 1.815, 4.06], [10.389, 2.894, 0.835], [8.803, 6.055, 5.789], [8.039, 4.383, 10.487], [10.663, 8.118, 5.015], [6.749, 3.858, 4.81], [6.683, 1.588, 9.713], [8.538, 10.126, 5.221], [4.211, 3.038, 10.295], [3.753, 6.741, 1.937], [6.751, 8.022, 6.283], [7.985, 9.539, 10.598], [5.542, 5.743, 10.298]], "Ti": [[2.826, 8.875, 8.238], [2.38, 9.414, 3.268], [1.928, 3.742, 8.04]]}}, "run_times": ["a learned potential's quench at 7 K/ps in LAMMPS, 4 melts to a run, 4 runs (398 to 400 atoms): 4,223 to 4,331 s each on 4 vCPUs (AMD EPYC).", "a learned potential's quench of 6 small cells in LAMMPS (80 atoms): 216 s on 4 vCPUs (AMD EPYC).", "r²SCAN relaxation, 6 runs (79 to 82 atoms): 36 to 82 s each on 16 vCPUs (AMD EPYC).", "r²SCAN single point, 6 runs (79 to 82 atoms): 6 to 10 s each on 16 vCPUs (AMD EPYC, Intel Xeon).", "HSE06 single point, 6 runs (79 to 82 atoms): 12 to 26 s each on 16 vCPUs (AMD EPYC, Intel Xeon)."]}